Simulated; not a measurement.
{"series": "Competing phases: rock-salt SrO with n times 1 Ba for Sr, with its cations in a quasi-random order, stress-free", "what_changes": "the share", "about": "These values are gathered from the members' own records, and the series may have further members that aren't given here. A pair of members is compared in the methods that have both. The methods disagree on it if two put it in opposite orders, each by more than any stated margin, and it's otherwise too close to tell if one is within that margin. Signs are counted likewise. A percentage is null where the mean size is within the margin. Agreement between methods doesn't show that they're right.", "quantities": [{"quantity": "its energy over the compounds into which it could split, in meV per formula unit", "methods_and_checks": ["DFT in VASP at 0 K, in small ordered cells, from structures that the learned potential PET-MAD proposed. Each functional has its own relaxations, but for HSE06, which is on the r²SCAN+rVV10 structures. For such cells it has no check against measurements. A doped cell is one arrangement in one shape of cell, either of which can decide the sign of a change."], "members": [{"member": "n = 1 in 16 formula units, Sr₁₅BaO₁₆", "r²SCAN+rVV10": 15.3, "PBEsol": 13.4, "LDA": 14.8, "HSE06": 15.8}, {"member": "n = 2 in 16 formula units, Sr₁₄Ba₂O₁₆", "r²SCAN+rVV10": 26.4, "PBEsol": 23.1, "LDA": 25.3, "HSE06": 26.1}, {"member": "n = 4 in 16 formula units, Sr₁₂Ba₄O₁₆", "note": "As the cell repeats, its added Ba atoms form endless rows of sites under 4 Å apart.", "r²SCAN+rVV10": 44.7, "PBEsol": 39.0, "LDA": 42.7, "HSE06": 43.0}, {"member": "n = 8 in 16 formula units, Sr₈Ba₈O₁₆", "note": "As the cell repeats, its added Ba atoms form an endless network of sites under 4 Å apart.", "r²SCAN+rVV10": 60.5, "PBEsol": 52.8, "LDA": 57.5, "HSE06": 57.2}], "agreement": {"margin": 1.5, "all methods": {"on_each_member's_sign": {"agree": 4, "disagree": 0}, "on_each_pair's_order": {"agree": 6, "disagree": 0}}, "PBEsol against r²SCAN+rVV10": {"on_each_member's_sign": {"agree": 4, "disagree": 0}, "on_each_pair's_order": {"agree": 6, "disagree": 0}, "mean_difference": -4.65, "mean_absolute_difference_as_percent_of_the_mean_size": 12.7, "mean_absolute_difference_in_changes_between_members_as_percent_of_their_mean_size": 12.9}, "LDA against r²SCAN+rVV10": {"on_each_member's_sign": {"agree": 4, "disagree": 0}, "on_each_pair's_order": {"agree": 6, "disagree": 0}, "mean_difference": -1.65, "mean_absolute_difference_as_percent_of_the_mean_size": 4.5, "mean_absolute_difference_in_changes_between_members_as_percent_of_their_mean_size": 5.5}, "HSE06 against r²SCAN+rVV10": {"on_each_member's_sign": {"agree": 4, "disagree": 0}, "on_each_pair's_order": {"agree": 6, "disagree": 0}, "mean_difference": -1.2, "mean_absolute_difference_as_percent_of_the_mean_size": 3.9, "mean_absolute_difference_in_changes_between_members_as_percent_of_their_mean_size": 8.3}}}]}